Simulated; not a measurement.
{"series": "Thermal ALD on Ru(10-11) with NH3", "what_changes": "the metal's precursor", "about": "These values are gathered from the members' own records, and the series may have further members that aren't given here. A pair of members is compared in the methods that have both. The methods disagree on it if two put it in opposite orders, each by more than any stated margin, and it's otherwise too close to tell if one is within that margin. Signs are counted likewise. A percentage is null where the mean size is within the margin. Agreement between methods doesn't show that they're right.", "quantities": [{"quantity": "the lowest temperature at which the film grows, limited or not, in K", "methods_and_checks": ["Our own mean-field simulations of thermal ALD on one face of the film, every 25 °C from 50 to 650 °C, with rate constants from plane-wave DFT: rev-vdW-DF2's structures and vibrations, and each functional's single points. Doses are 10 Pa of the precursor for 2 s and 100 Pa of each co-reactant for 10 s. optB88-vdW is close kin to rev-vdW-DF2, and RPBE has no dispersion, which can give a molecule a false barrier to landing. The model has only the film's own surface and buries free carbon only where a quantity says so, so it can miss the decomposition that ends a real window. It assumes that by-products never return, so that an uphill cycle can run, that a dose of Si or B limits itself, and that just one layer of a compound film can react in a cycle, and mixes freely. It also assumes that H and a co-reactant's own species don't crowd the precursor's, though in DFT's layers they do. Many windows rest on that, so a note gives rev-vdW-DF2's value with shared crowding where it differs. Each cycle has its own list of steps, whose choice can change a carbon-bearing precursor's growth hundreds of times, and decide whether there is any. A full layer can jam, since a step's products need their whole size in it, which can give a false lack of growth. Growth can be very sensitive to those sizes: making one residue 7% smaller cut one cycle's a hundredfold, and giving fragments that differ only in H their own sizes, in place of one, moved some onsets by over 200 K, in several functionals alike. Growth counts as the film's where it's near its composition, the precursor doesn't go on depositing with its residues, and no one foreign solid stays favoured, with over one atom a nm² of its foreign elements on the face, through all the doses (in unlimited growth, the precursor's) of the last cycle, or of most of the last ones where they swing. One usually is after some dose, so a real film may be impure. Growth doesn't count as self-limited where a longer dose of the precursor, or of a co-reactant with Al or Zn, was found to raise the deposit steeply, to several layers. All four functionals put every checked deposition from a halide, a carbonyl or RuO4 too far uphill, by about half of its enthalpy's mean size, so a lack of growth, or etching, may be false even where they agree. This model missed our pass mark against published processes (70% of each outcome right, and temperatures within 50 K, better than guessing their median and 75% in order). So did an earlier version, whose cases guided its changes. It ran at its own doses, on flat faces, and is fitted to no case, but wasn't built blind to any. Growth counted, self-limited or not, at any temperature that the paper tried, unless one foreign solid stayed favoured. The figures are rev-vdW-DF2's. Its new cases are too few for a pass. Of 6 processes that grew the metal, it grew it in 3, but all of those are just old cases with one more dose. In 6 that grew an oxide or a nitride, it grew no metal, but nothing else either. For 7 precursors, its temperatures of decomposition were a mean 219 K from the published ones (42% of the absolute temperature; +162 K with its sign), or 120 K (23%; +40 K) if their carbon can become graphite, against 85 K for guessing their median. Many of the published ones are only upper bounds, and one is disputed. On the old cases, which are no test of the changes, it grew the metal in 19 of the 24 that did (RPBE in 4, and rev-vdW-DF2 in 2 if every adsorbate crowds every other), and wrongly in 3 of the 11 that didn't. It was off by 78 K (16%; +58 K) in 18 lowest reported temperatures of growth, against 47 K for guessing, and by 267 K (50%; +255 K) in 8 of decomposition, or 126 K (24%; +37 K) with graphite, against 86 K. Temperatures outside 50 to 650 °C count as those ends, and without graphite 9 of the 15 precursors didn't decompose below 650 °C. Most of the processes that grew the metal burn the ligands of Ru, Rh or Ir, and none confirms the model's growth from a chloride, or of a silicide or an aluminide. The model also missed our pass mark on published processes for Co, Cu, Ni, Pt, W and four nitrides, with no silicide or aluminide among them. They were listed beforehand, but the model was then changed after runs on closely related cycles, and a few weren't calculated. In rev-vdW-DF2 it grew the metal in 13 of 15 that did (7 if every adsorbate crowds every other, and 4 in RPBE), though two of those were only a Cu precursor's own decomposition. The count stayed at 13 until more of nitrogen's steps were added, which made it 14, but that came after these results had been seen, so the gain is no test. It grew the metal in just 2 of 12 more that had been set aside as poorer tests. It grew a conducting nitride in 2 of 10 that did, and only from 450 °C. Of 28 that gave an oxide, another nitride or nothing, it wrongly grew the conductor in 11 (4 with that crowding), and nothing in 14. With O₂ or O₃ as the only co-reactant, all 12 processes of Co, Cu, Ni and W really gave oxides, but it gave the metal in 7. It was off by a mean 122 K (23% of the absolute temperature; +89 K with its sign) in 11 lowest reported temperatures of growth, most of all on the nitrides, against 79 K for guessing their median. In 11 temperatures of decomposition, many only bounds and none on Cu or Ni, it was off by 264 K (51%; +264 K), or 135 K (26%; +84 K) with graphite, against 66 K. Those figures count as 650 °C the 2 that didn't grow below that, and the 7 that didn't decompose (1 with graphite)."], "members": [{"member": "Ru(C2H5)Cp(CO)2", "note": "None up to 923 K in RPBE. With shared crowding, none. The cycles already deposit from 648 K in rev-vdW-DF2 (solid C), 648 K in r²SCAN+rVV10 (solid C) and 673 K in optB88-vdW (solid C), and only the favouring of that solid keeps this from counting. How much of it would form wasn't calculated. At 400 °C rev-vdW-DF2 favours solid C after Ru(C2H5)Cp(CO)2, by 0.84 eV an atom. The model keeps such atoms on top, for another dose to remove, so a real film may be less pure, or that solid. The precursor's carbon has no sink in the model's main runs, so any that stays shuts the face, and limits the growth by assumption. A lack of deposition by the precursor alone, or a window's upper end, is therefore no sign that it's stable. In the other limit, if its carbon can also become graphite with no barrier, which may be too easy, the precursor alone first goes on depositing at 325 °C in rev-vdW-DF2. Only bare C atoms and chains become graphite, so any other fragments can jam the face, and delay that by over 100 K.", "rev-vdW-DF2": 673.0, "r²SCAN+rVV10": 698.0, "optB88-vdW": 698.0}, {"member": "Ru(C6H6)(chd)", "note": "None up to 923 K in RPBE. With shared crowding, 698 K. How much of it would form wasn't calculated. At 400 °C rev-vdW-DF2 favours solid C after Ru(C6H6)(chd), by 0.55 eV an atom. The model keeps such atoms on top, for another dose to remove, so a real film may be less pure, or that solid. The precursor's carbon has no sink in the model's main runs, so any that stays shuts the face, and limits the growth by assumption. A lack of deposition by the precursor alone, or a window's upper end, is therefore no sign that it's stable. In the other limit, if its carbon can also become graphite with no barrier, which may be too easy, the precursor alone first goes on depositing at 325 °C in rev-vdW-DF2. Only bare C atoms and chains become graphite, so any other fragments can jam the face, and delay that by over 100 K. Growth counts as self-limited at 400 to 650 °C in r²SCAN+rVV10, though it's unlimited at a lower temperature. Only thresholds tell the two apart, so it may still rise in step with the dose. At 375 °C in r²SCAN+rVV10 the cycles don't settle, but swing, and their mean is given. Such swings need the model's uniform layer, and may not be real.", "rev-vdW-DF2": 673.0, "r²SCAN+rVV10": 698.0, "optB88-vdW": 673.0}, {"member": "Ru(CH2CHCHCH2)(PhEt)", "note": "The cycles already deposit from 673 K in rev-vdW-DF2 (solid C), 723 K in r²SCAN+rVV10 (solid C) and 698 K in optB88-vdW (solid C), and only the favouring of that solid keeps this from counting. How much of it would form wasn't calculated. As the precursor lands, a ligand already lets go of much of its hold on the metal, so its binding includes that, and its first barriers aren't those of the whole molecule. Whether a search finds such a form is partly chance, and can make similar precursors' binding differ by over 2 eV. The precursor's carbon has no sink in the model's main runs, so any that stays shuts the face, and limits the growth by assumption. A lack of deposition by the precursor alone, or a window's upper end, is therefore no sign that it's stable. In the other limit, if its carbon can also become graphite with no barrier, which may be too easy, the precursor alone first goes on depositing at 400 °C in rev-vdW-DF2. Only bare C atoms and chains become graphite, so any other fragments can jam the face, and delay that by over 100 K. At 375 to 400 °C in rev-vdW-DF2; 400 °C in optB88-vdW the cycles don't settle, but swing, and their mean is given. Such swings need the model's uniform layer, and may not be real.", "rev-vdW-DF2": 723.0, "r²SCAN+rVV10": 773.0, "optB88-vdW": 748.0, "RPBE": 623.0}, {"member": "Ru(EtCp)(dmpd)", "note": "None up to 923 K in RPBE. The cycles already deposit from 623 K in rev-vdW-DF2 (solid C) and 648 K in r²SCAN+rVV10 (solid C), and only the favouring of that solid keeps this from counting. How much of it would form wasn't calculated. At 400 °C rev-vdW-DF2 favours solid C after Ru(EtCp)(dmpd), by 0.47 eV an atom. The model keeps such atoms on top, for another dose to remove, so a real film may be less pure, or that solid. The precursor's carbon has no sink in the model's main runs, so any that stays shuts the face, and limits the growth by assumption. A lack of deposition by the precursor alone, or a window's upper end, is therefore no sign that it's stable. In the other limit, if its carbon can also become graphite with no barrier, which may be too easy, the precursor alone first goes on depositing at 300 °C in rev-vdW-DF2. Only bare C atoms and chains become graphite, so any other fragments can jam the face, and delay that by over 100 K.", "rev-vdW-DF2": 673.0, "r²SCAN+rVV10": 698.0, "optB88-vdW": 823.0}, {"member": "Ru(EtCp)2", "note": "None up to 923 K in RPBE. The cycles already deposit from 623 K in rev-vdW-DF2 (solid C) and 648 K in r²SCAN+rVV10 (solid C), and only the favouring of that solid keeps this from counting. How much of it would form wasn't calculated. At 400 °C rev-vdW-DF2 favours solid C after Ru(EtCp)2, by 0.47 eV an atom. The model keeps such atoms on top, for another dose to remove, so a real film may be less pure, or that solid. The precursor's carbon has no sink in the model's main runs, so any that stays shuts the face, and limits the growth by assumption. A lack of deposition by the precursor alone, or a window's upper end, is therefore no sign that it's stable. In the other limit, if its carbon can also become graphite with no barrier, which may be too easy, the precursor alone first goes on depositing at 325 °C in rev-vdW-DF2. Only bare C atoms and chains become graphite, so any other fragments can jam the face, and delay that by over 100 K.", "rev-vdW-DF2": 673.0, "r²SCAN+rVV10": 698.0, "optB88-vdW": 823.0}, {"member": "Ru(Me-amd)2(CO)2", "note": "None up to 923 K in RPBE. With shared crowding, 823 K. How much of it would form wasn't calculated. At 375 °C rev-vdW-DF2 favours solid C after Ru(Me-amd)2(CO)2, by 0.79 eV an atom. The model keeps such atoms on top, for another dose to remove, so a real film may be less pure, or that solid. As the precursor lands, a ligand already lets go of much of its hold on the metal, so its binding includes that, and its first barriers aren't those of the whole molecule. Whether a search finds such a form is partly chance, and can make similar precursors' binding differ by over 2 eV. The precursor's carbon has no sink in the model's main runs, so any that stays shuts the face, and limits the growth by assumption. A lack of deposition by the precursor alone, or a window's upper end, is therefore no sign that it's stable. In the other limit, if its carbon can also become graphite with no barrier, which may be too easy, the precursor alone first goes on depositing at 125 °C in rev-vdW-DF2. Only bare C atoms and chains become graphite, so any other fragments can jam the face, and delay that by over 100 K.", "rev-vdW-DF2": 623.0, "r²SCAN+rVV10": 648.0, "optB88-vdW": 648.0}, {"member": "Ru(PhEt)(chd)", "note": "None up to 923 K in RPBE. The cycles already deposit from 648 K in rev-vdW-DF2 (solid C), 698 K in r²SCAN+rVV10 (solid C) and 623 K in optB88-vdW (solid C), and only the favouring of that solid keeps this from counting. How much of it would form wasn't calculated. The precursor's carbon has no sink in the model's main runs, so any that stays shuts the face, and limits the growth by assumption. A lack of deposition by the precursor alone, or a window's upper end, is therefore no sign that it's stable. In the other limit, if its carbon can also become graphite with no barrier, which may be too easy, the precursor alone first goes on depositing at 350 °C in rev-vdW-DF2. Only bare C atoms and chains become graphite, so any other fragments can jam the face, and delay that by over 100 K.", "rev-vdW-DF2": 698.0, "r²SCAN+rVV10": 723.0, "optB88-vdW": 723.0}, {"member": "Ru(acac)2(CO)2", "note": "None up to 923 K in RPBE. With shared crowding, 798 K. How much of it would form wasn't calculated. At 375 °C rev-vdW-DF2 favours solid C after Ru(acac)2(CO)2, by 0.71 eV an atom. The model keeps such atoms on top, for another dose to remove, so a real film may be less pure, or that solid. As the precursor lands, a ligand already lets go of much of its hold on the metal, so its binding includes that, and its first barriers aren't those of the whole molecule. Whether a search finds such a form is partly chance, and can make similar precursors' binding differ by over 2 eV. The precursor's carbon has no sink in the model's main runs, so any that stays shuts the face, and limits the growth by assumption. A lack of deposition by the precursor alone, or a window's upper end, is therefore no sign that it's stable. In the other limit, if its carbon can also become graphite with no barrier, which may be too easy, the precursor alone first goes on depositing at 150 °C in rev-vdW-DF2. Only bare C atoms and chains become graphite, so any other fragments can jam the face, and delay that by over 100 K.", "rev-vdW-DF2": 623.0, "r²SCAN+rVV10": 673.0, "optB88-vdW": 673.0}, {"member": "Ru(acac)3", "note": "None up to 923 K in RPBE. With shared crowding, 723 K. How much of it would form wasn't calculated. At 375 °C rev-vdW-DF2 favours solid C after Ru(acac)3, by 0.62 eV an atom. The model keeps such atoms on top, for another dose to remove, so a real film may be less pure, or that solid. As the precursor lands, a ligand already lets go of much of its hold on the metal, so its binding includes that, and its first barriers aren't those of the whole molecule. Whether a search finds such a form is partly chance, and can make similar precursors' binding differ by over 2 eV. The precursor's carbon has no sink in the model's main runs, so any that stays shuts the face, and limits the growth by assumption. A lack of deposition by the precursor alone, or a window's upper end, is therefore no sign that it's stable. In the other limit, if its carbon can also become graphite with no barrier, which may be too easy, the precursor alone first goes on depositing at 175 °C in rev-vdW-DF2. Only bare C atoms and chains become graphite, so any other fragments can jam the face, and delay that by over 100 K.", "rev-vdW-DF2": 623.0, "r²SCAN+rVV10": 673.0, "optB88-vdW": 673.0}, {"member": "Ru(chd)(CO)3", "note": "None up to 923 K in rev-vdW-DF2, r²SCAN+rVV10 and optB88-vdW. Perhaps lower in RPBE. In optB88-vdW it may lie at a temperature above 673 K whose equations couldn't be integrated. With shared crowding, 423 K. The cycles already deposit from 348 K in rev-vdW-DF2 (solid C), 373 K in r²SCAN+rVV10 (solid C) and 348 K in optB88-vdW (solid C), and only the favouring of that solid keeps this from counting. How much of it would form wasn't calculated. As the precursor lands, a ligand already lets go of much of its hold on the metal, so its binding includes that, and its first barriers aren't those of the whole molecule. Whether a search finds such a form is partly chance, and can make similar precursors' binding differ by over 2 eV. The precursor's carbon has no sink in the model's main runs, so any that stays shuts the face, and limits the growth by assumption. A lack of deposition by the precursor alone, or a window's upper end, is therefore no sign that it's stable. In the other limit, if its carbon can also become graphite with no barrier, which may be too easy, the precursor alone first goes on depositing at 75 °C in rev-vdW-DF2. Only bare C atoms and chains become graphite, so any other fragments can jam the face, and delay that by over 100 K.", "RPBE": 323.0}, {"member": "Ru(cymene)(chd)", "note": "None up to 923 K in RPBE. The cycles already deposit from 623 K in rev-vdW-DF2 (solid C), 673 K in r²SCAN+rVV10 (solid C) and 623 K in optB88-vdW (solid C), and only the favouring of that solid keeps this from counting. How much of it would form wasn't calculated. At 400 °C rev-vdW-DF2 favours solid C after Ru(cymene)(chd), by 0.48 eV an atom. The model keeps such atoms on top, for another dose to remove, so a real film may be less pure, or that solid. The precursor's carbon has no sink in the model's main runs, so any that stays shuts the face, and limits the growth by assumption. A lack of deposition by the precursor alone, or a window's upper end, is therefore no sign that it's stable. In the other limit, if its carbon can also become graphite with no barrier, which may be too easy, the precursor alone first goes on depositing at 300 °C in rev-vdW-DF2. Only bare C atoms and chains become graphite, so any other fragments can jam the face, and delay that by over 100 K.", "rev-vdW-DF2": 673.0, "r²SCAN+rVV10": 698.0, "optB88-vdW": 673.0}, {"member": "Ru(dmbd)(CO)3", "note": "With shared crowding, none. The cycles already deposit from 623 K in rev-vdW-DF2 (solid C), 648 K in r²SCAN+rVV10 (solid C) and 648 K in optB88-vdW (solid C), and only the favouring of that solid keeps this from counting. How much of it would form wasn't calculated. At 400 °C rev-vdW-DF2 favours solid C after Ru(dmbd)(CO)3, by 0.88 eV an atom. The model keeps such atoms on top, for another dose to remove, so a real film may be less pure, or that solid. As the precursor lands, a ligand already lets go of much of its hold on the metal, so its binding includes that, and its first barriers aren't those of the whole molecule. Whether a search finds such a form is partly chance, and can make similar precursors' binding differ by over 2 eV. The precursor's carbon has no sink in the model's main runs, so any that stays shuts the face, and limits the growth by assumption. A lack of deposition by the precursor alone, or a window's upper end, is therefore no sign that it's stable. In the other limit, if its carbon can also become graphite with no barrier, which may be too easy, the precursor alone first goes on depositing at 275 °C in rev-vdW-DF2. Only bare C atoms and chains become graphite, so any other fragments can jam the face, and delay that by over 100 K.", "rev-vdW-DF2": 648.0, "r²SCAN+rVV10": 673.0, "optB88-vdW": 673.0, "RPBE": 748.0}, {"member": "Ru(dmpd)2", "note": "None up to 923 K in RPBE. With shared crowding, 723 K. How much of it would form wasn't calculated. At 375 °C rev-vdW-DF2 favours solid C after Ru(dmpd)2, by 0.70 eV an atom. The model keeps such atoms on top, for another dose to remove, so a real film may be less pure, or that solid. The precursor's carbon has no sink in the model's main runs, so any that stays shuts the face, and limits the growth by assumption. A lack of deposition by the precursor alone, or a window's upper end, is therefore no sign that it's stable. In the other limit, if its carbon can also become graphite with no barrier, which may be too easy, the precursor alone first goes on depositing at 125 °C in rev-vdW-DF2. Only bare C atoms and chains become graphite, so any other fragments can jam the face, and delay that by over 100 K.", "r²SCAN+rVV10": 648.0, "optB88-vdW": 648.0}, {"member": "Ru(tmm)(CO)3", "note": "With shared crowding, none. The cycles already deposit from 623 K in rev-vdW-DF2 (solid C), 623 K in r²SCAN+rVV10 (solid C) and 648 K in optB88-vdW (solid C), and only the favouring of that solid keeps this from counting. How much of it would form wasn't calculated. At 400 °C rev-vdW-DF2 favours solid C after Ru(tmm)(CO)3, by 0.90 eV an atom. The model keeps such atoms on top, for another dose to remove, so a real film may be less pure, or that solid. The precursor's carbon has no sink in the model's main runs, so any that stays shuts the face, and limits the growth by assumption. A lack of deposition by the precursor alone, or a window's upper end, is therefore no sign that it's stable. In the other limit, if its carbon can also become graphite with no barrier, which may be too easy, the precursor alone first goes on depositing at 275 °C in rev-vdW-DF2. Only bare C atoms and chains become graphite, so any other fragments can jam the face, and delay that by over 100 K.", "rev-vdW-DF2": 648.0, "r²SCAN+rVV10": 673.0, "optB88-vdW": 673.0, "RPBE": 698.0}, {"member": "RuCp2", "note": "None up to 923 K in RPBE. With shared crowding, none. The cycles already deposit from 648 K in rev-vdW-DF2 (solid C), 673 K in r²SCAN+rVV10 (solid C) and 673 K in optB88-vdW (solid C), and only the favouring of that solid keeps this from counting. How much of it would form wasn't calculated. At 400 °C rev-vdW-DF2 favours solid C after RuCp2, by 0.86 eV an atom. The model keeps such atoms on top, for another dose to remove, so a real film may be less pure, or that solid. The precursor's carbon has no sink in the model's main runs, so any that stays shuts the face, and limits the growth by assumption. A lack of deposition by the precursor alone, or a window's upper end, is therefore no sign that it's stable. In the other limit, if its carbon can also become graphite with no barrier, which may be too easy, the precursor alone first goes on depositing at 325 °C in rev-vdW-DF2. Only bare C atoms and chains become graphite, so any other fragments can jam the face, and delay that by over 100 K.", "rev-vdW-DF2": 673.0, "r²SCAN+rVV10": 698.0, "optB88-vdW": 698.0}, {"member": "RuO4", "note": "None up to 923 K in RPBE. In RPBE it may lie at a temperature above 673 K whose equations couldn't be integrated. With shared crowding, none. At 350 °C rev-vdW-DF2 favours solid RuO2 after RuO4, by 0.36 eV an atom. The model keeps such atoms on top, for another dose to remove, so a real film may be less pure, or that solid. RuO3 leaves as fast as its vapour pressure in the model allows at 425 to 650 °C in rev-vdW-DF2; 625 to 650 °C in r²SCAN+rVV10; 450 to 650 °C in optB88-vdW. That rate is an upper bound, and the pressure can be several powers of ten off, so any etching, onset or end of growth there is unsure. Up to 400 °C the film is etched as RuO3 in only some functionals (300 to 400 °C in RPBE), so that may be their error. At 300 °C that gas's vapour pressure is about 1e-9 Pa in rev-vdW-DF2, 1e-15 Pa in r²SCAN+rVV10, 1e-10 Pa in optB88-vdW and 1e3 Pa in RPBE. In rev-vdW-DF2 at 50 to 275 °C the cycles leave over 1.5 units of adsorbed oxide on each nm². It's crowded by its footprint, a rough rule on which the growth can depend strongly.", "r²SCAN+rVV10": 673.0, "optB88-vdW": 548.0}]}, {"quantity": "the lowest temperature at which the precursor by itself goes on depositing its metal, or a carbide, nitride, oxide or phosphide of it, in K", "methods_and_checks": ["Our own mean-field simulations of thermal ALD on one face of the film, every 25 °C from 50 to 650 °C, with rate constants from plane-wave DFT: rev-vdW-DF2's structures and vibrations, and each functional's single points. Doses are 10 Pa of the precursor for 2 s and 100 Pa of each co-reactant for 10 s. optB88-vdW is close kin to rev-vdW-DF2, and RPBE has no dispersion, which can give a molecule a false barrier to landing. The model has only the film's own surface and buries free carbon only where a quantity says so, so it can miss the decomposition that ends a real window. It assumes that by-products never return, so that an uphill cycle can run, that a dose of Si or B limits itself, and that just one layer of a compound film can react in a cycle, and mixes freely. It also assumes that H and a co-reactant's own species don't crowd the precursor's, though in DFT's layers they do. Many windows rest on that, so a note gives rev-vdW-DF2's value with shared crowding where it differs. Each cycle has its own list of steps, whose choice can change a carbon-bearing precursor's growth hundreds of times, and decide whether there is any. A full layer can jam, since a step's products need their whole size in it, which can give a false lack of growth. Growth can be very sensitive to those sizes: making one residue 7% smaller cut one cycle's a hundredfold, and giving fragments that differ only in H their own sizes, in place of one, moved some onsets by over 200 K, in several functionals alike. Growth counts as the film's where it's near its composition, the precursor doesn't go on depositing with its residues, and no one foreign solid stays favoured, with over one atom a nm² of its foreign elements on the face, through all the doses (in unlimited growth, the precursor's) of the last cycle, or of most of the last ones where they swing. One usually is after some dose, so a real film may be impure. Growth doesn't count as self-limited where a longer dose of the precursor, or of a co-reactant with Al or Zn, was found to raise the deposit steeply, to several layers. All four functionals put every checked deposition from a halide, a carbonyl or RuO4 too far uphill, by about half of its enthalpy's mean size, so a lack of growth, or etching, may be false even where they agree. This model missed our pass mark against published processes (70% of each outcome right, and temperatures within 50 K, better than guessing their median and 75% in order). So did an earlier version, whose cases guided its changes. It ran at its own doses, on flat faces, and is fitted to no case, but wasn't built blind to any. Growth counted, self-limited or not, at any temperature that the paper tried, unless one foreign solid stayed favoured. The figures are rev-vdW-DF2's. Its new cases are too few for a pass. Of 6 processes that grew the metal, it grew it in 3, but all of those are just old cases with one more dose. In 6 that grew an oxide or a nitride, it grew no metal, but nothing else either. For 7 precursors, its temperatures of decomposition were a mean 219 K from the published ones (42% of the absolute temperature; +162 K with its sign), or 120 K (23%; +40 K) if their carbon can become graphite, against 85 K for guessing their median. Many of the published ones are only upper bounds, and one is disputed. On the old cases, which are no test of the changes, it grew the metal in 19 of the 24 that did (RPBE in 4, and rev-vdW-DF2 in 2 if every adsorbate crowds every other), and wrongly in 3 of the 11 that didn't. It was off by 78 K (16%; +58 K) in 18 lowest reported temperatures of growth, against 47 K for guessing, and by 267 K (50%; +255 K) in 8 of decomposition, or 126 K (24%; +37 K) with graphite, against 86 K. Temperatures outside 50 to 650 °C count as those ends, and without graphite 9 of the 15 precursors didn't decompose below 650 °C. Most of the processes that grew the metal burn the ligands of Ru, Rh or Ir, and none confirms the model's growth from a chloride, or of a silicide or an aluminide. The model also missed our pass mark on published processes for Co, Cu, Ni, Pt, W and four nitrides, with no silicide or aluminide among them. They were listed beforehand, but the model was then changed after runs on closely related cycles, and a few weren't calculated. In rev-vdW-DF2 it grew the metal in 13 of 15 that did (7 if every adsorbate crowds every other, and 4 in RPBE), though two of those were only a Cu precursor's own decomposition. The count stayed at 13 until more of nitrogen's steps were added, which made it 14, but that came after these results had been seen, so the gain is no test. It grew the metal in just 2 of 12 more that had been set aside as poorer tests. It grew a conducting nitride in 2 of 10 that did, and only from 450 °C. Of 28 that gave an oxide, another nitride or nothing, it wrongly grew the conductor in 11 (4 with that crowding), and nothing in 14. With O₂ or O₃ as the only co-reactant, all 12 processes of Co, Cu, Ni and W really gave oxides, but it gave the metal in 7. It was off by a mean 122 K (23% of the absolute temperature; +89 K with its sign) in 11 lowest reported temperatures of growth, most of all on the nitrides, against 79 K for guessing their median. In 11 temperatures of decomposition, many only bounds and none on Cu or Ni, it was off by 264 K (51%; +264 K), or 135 K (26%; +84 K) with graphite, against 66 K. Those figures count as 650 °C the 2 that didn't grow below that, and the 7 that didn't decompose (1 with graphite)."], "members": [{"member": "Ru(C2H5)Cp(CO)2", "note": "No temperature can be given in rev-vdW-DF2, r²SCAN+rVV10, optB88-vdW and RPBE. The precursor's carbon has no sink in the model's main runs, so any that stays shuts the face, and limits the growth by assumption. A lack of deposition by the precursor alone, or a window's upper end, is therefore no sign that it's stable. In the other limit, if its carbon can also become graphite with no barrier, which may be too easy, the precursor alone first goes on depositing at 325 °C in rev-vdW-DF2. Only bare C atoms and chains become graphite, so any other fragments can jam the face, and delay that by over 100 K."}, {"member": "Ru(C6H6)(chd)", "note": "No temperature can be given in rev-vdW-DF2, optB88-vdW and RPBE. The precursor's carbon has no sink in the model's main runs, so any that stays shuts the face, and limits the growth by assumption. A lack of deposition by the precursor alone, or a window's upper end, is therefore no sign that it's stable. In the other limit, if its carbon can also become graphite with no barrier, which may be too easy, the precursor alone first goes on depositing at 325 °C in rev-vdW-DF2. Only bare C atoms and chains become graphite, so any other fragments can jam the face, and delay that by over 100 K.", "r²SCAN+rVV10": 348.0}, {"member": "Ru(CH2CHCHCH2)(PhEt)", "note": "No temperature can be given in rev-vdW-DF2, r²SCAN+rVV10, optB88-vdW and RPBE. As the precursor lands, a ligand already lets go of much of its hold on the metal, so its binding includes that, and its first barriers aren't those of the whole molecule. Whether a search finds such a form is partly chance, and can make similar precursors' binding differ by over 2 eV. The precursor's carbon has no sink in the model's main runs, so any that stays shuts the face, and limits the growth by assumption. A lack of deposition by the precursor alone, or a window's upper end, is therefore no sign that it's stable. In the other limit, if its carbon can also become graphite with no barrier, which may be too easy, the precursor alone first goes on depositing at 400 °C in rev-vdW-DF2. Only bare C atoms and chains become graphite, so any other fragments can jam the face, and delay that by over 100 K."}, {"member": "Ru(EtCp)(dmpd)", "note": "No temperature can be given in rev-vdW-DF2, r²SCAN+rVV10, optB88-vdW and RPBE. The precursor's carbon has no sink in the model's main runs, so any that stays shuts the face, and limits the growth by assumption. A lack of deposition by the precursor alone, or a window's upper end, is therefore no sign that it's stable. In the other limit, if its carbon can also become graphite with no barrier, which may be too easy, the precursor alone first goes on depositing at 300 °C in rev-vdW-DF2. Only bare C atoms and chains become graphite, so any other fragments can jam the face, and delay that by over 100 K."}, {"member": "Ru(EtCp)2", "note": "No temperature can be given in rev-vdW-DF2, r²SCAN+rVV10, optB88-vdW and RPBE. The precursor's carbon has no sink in the model's main runs, so any that stays shuts the face, and limits the growth by assumption. A lack of deposition by the precursor alone, or a window's upper end, is therefore no sign that it's stable. In the other limit, if its carbon can also become graphite with no barrier, which may be too easy, the precursor alone first goes on depositing at 325 °C in rev-vdW-DF2. Only bare C atoms and chains become graphite, so any other fragments can jam the face, and delay that by over 100 K."}, {"member": "Ru(Me-amd)2(CO)2", "note": "No temperature can be given in rev-vdW-DF2, r²SCAN+rVV10, optB88-vdW and RPBE. As the precursor lands, a ligand already lets go of much of its hold on the metal, so its binding includes that, and its first barriers aren't those of the whole molecule. Whether a search finds such a form is partly chance, and can make similar precursors' binding differ by over 2 eV. The precursor's carbon has no sink in the model's main runs, so any that stays shuts the face, and limits the growth by assumption. A lack of deposition by the precursor alone, or a window's upper end, is therefore no sign that it's stable. In the other limit, if its carbon can also become graphite with no barrier, which may be too easy, the precursor alone first goes on depositing at 125 °C in rev-vdW-DF2. Only bare C atoms and chains become graphite, so any other fragments can jam the face, and delay that by over 100 K."}, {"member": "Ru(PhEt)(chd)", "note": "No temperature can be given in rev-vdW-DF2, r²SCAN+rVV10, optB88-vdW and RPBE. The precursor's carbon has no sink in the model's main runs, so any that stays shuts the face, and limits the growth by assumption. A lack of deposition by the precursor alone, or a window's upper end, is therefore no sign that it's stable. In the other limit, if its carbon can also become graphite with no barrier, which may be too easy, the precursor alone first goes on depositing at 350 °C in rev-vdW-DF2. Only bare C atoms and chains become graphite, so any other fragments can jam the face, and delay that by over 100 K."}, {"member": "Ru(acac)2(CO)2", "note": "No temperature can be given in rev-vdW-DF2, r²SCAN+rVV10, optB88-vdW and RPBE. As the precursor lands, a ligand already lets go of much of its hold on the metal, so its binding includes that, and its first barriers aren't those of the whole molecule. Whether a search finds such a form is partly chance, and can make similar precursors' binding differ by over 2 eV. The precursor's carbon has no sink in the model's main runs, so any that stays shuts the face, and limits the growth by assumption. A lack of deposition by the precursor alone, or a window's upper end, is therefore no sign that it's stable. In the other limit, if its carbon can also become graphite with no barrier, which may be too easy, the precursor alone first goes on depositing at 150 °C in rev-vdW-DF2. Only bare C atoms and chains become graphite, so any other fragments can jam the face, and delay that by over 100 K."}, {"member": "Ru(acac)3", "note": "No temperature can be given in rev-vdW-DF2, r²SCAN+rVV10, optB88-vdW and RPBE. As the precursor lands, a ligand already lets go of much of its hold on the metal, so its binding includes that, and its first barriers aren't those of the whole molecule. Whether a search finds such a form is partly chance, and can make similar precursors' binding differ by over 2 eV. The precursor's carbon has no sink in the model's main runs, so any that stays shuts the face, and limits the growth by assumption. A lack of deposition by the precursor alone, or a window's upper end, is therefore no sign that it's stable. In the other limit, if its carbon can also become graphite with no barrier, which may be too easy, the precursor alone first goes on depositing at 175 °C in rev-vdW-DF2. Only bare C atoms and chains become graphite, so any other fragments can jam the face, and delay that by over 100 K."}, {"member": "Ru(chd)(CO)3", "note": "Perhaps lower in RPBE. As the precursor lands, a ligand already lets go of much of its hold on the metal, so its binding includes that, and its first barriers aren't those of the whole molecule. Whether a search finds such a form is partly chance, and can make similar precursors' binding differ by over 2 eV. The precursor's carbon has no sink in the model's main runs, so any that stays shuts the face, and limits the growth by assumption. A lack of deposition by the precursor alone, or a window's upper end, is therefore no sign that it's stable. In the other limit, if its carbon can also become graphite with no barrier, which may be too easy, the precursor alone first goes on depositing at 75 °C in rev-vdW-DF2. Only bare C atoms and chains become graphite, so any other fragments can jam the face, and delay that by over 100 K.", "rev-vdW-DF2": 348.0, "r²SCAN+rVV10": 373.0, "optB88-vdW": 348.0, "RPBE": 323.0}, {"member": "Ru(cymene)(chd)", "note": "No temperature can be given in rev-vdW-DF2, r²SCAN+rVV10, optB88-vdW and RPBE. The precursor's carbon has no sink in the model's main runs, so any that stays shuts the face, and limits the growth by assumption. A lack of deposition by the precursor alone, or a window's upper end, is therefore no sign that it's stable. In the other limit, if its carbon can also become graphite with no barrier, which may be too easy, the precursor alone first goes on depositing at 300 °C in rev-vdW-DF2. Only bare C atoms and chains become graphite, so any other fragments can jam the face, and delay that by over 100 K."}, {"member": "Ru(dmbd)(CO)3", "note": "No temperature can be given in rev-vdW-DF2, r²SCAN+rVV10, optB88-vdW and RPBE. As the precursor lands, a ligand already lets go of much of its hold on the metal, so its binding includes that, and its first barriers aren't those of the whole molecule. Whether a search finds such a form is partly chance, and can make similar precursors' binding differ by over 2 eV. The precursor's carbon has no sink in the model's main runs, so any that stays shuts the face, and limits the growth by assumption. A lack of deposition by the precursor alone, or a window's upper end, is therefore no sign that it's stable. In the other limit, if its carbon can also become graphite with no barrier, which may be too easy, the precursor alone first goes on depositing at 275 °C in rev-vdW-DF2. Only bare C atoms and chains become graphite, so any other fragments can jam the face, and delay that by over 100 K."}, {"member": "Ru(dmpd)2", "note": "No temperature can be given in rev-vdW-DF2, r²SCAN+rVV10, optB88-vdW and RPBE. The precursor's carbon has no sink in the model's main runs, so any that stays shuts the face, and limits the growth by assumption. A lack of deposition by the precursor alone, or a window's upper end, is therefore no sign that it's stable. In the other limit, if its carbon can also become graphite with no barrier, which may be too easy, the precursor alone first goes on depositing at 125 °C in rev-vdW-DF2. Only bare C atoms and chains become graphite, so any other fragments can jam the face, and delay that by over 100 K."}, {"member": "Ru(tmm)(CO)3", "note": "No temperature can be given in rev-vdW-DF2, r²SCAN+rVV10, optB88-vdW and RPBE. The precursor's carbon has no sink in the model's main runs, so any that stays shuts the face, and limits the growth by assumption. A lack of deposition by the precursor alone, or a window's upper end, is therefore no sign that it's stable. In the other limit, if its carbon can also become graphite with no barrier, which may be too easy, the precursor alone first goes on depositing at 275 °C in rev-vdW-DF2. Only bare C atoms and chains become graphite, so any other fragments can jam the face, and delay that by over 100 K."}, {"member": "RuCp2", "note": "No temperature can be given in rev-vdW-DF2, r²SCAN+rVV10, optB88-vdW and RPBE. The precursor's carbon has no sink in the model's main runs, so any that stays shuts the face, and limits the growth by assumption. A lack of deposition by the precursor alone, or a window's upper end, is therefore no sign that it's stable. In the other limit, if its carbon can also become graphite with no barrier, which may be too easy, the precursor alone first goes on depositing at 325 °C in rev-vdW-DF2. Only bare C atoms and chains become graphite, so any other fragments can jam the face, and delay that by over 100 K."}, {"member": "RuO4", "note": "None up to 923 K in RPBE. In RPBE it may lie at a temperature above 673 K whose equations couldn't be integrated. RuO3 leaves as fast as its vapour pressure in the model allows at 425 to 650 °C in rev-vdW-DF2; 625 to 650 °C in r²SCAN+rVV10; 450 to 650 °C in optB88-vdW. That rate is an upper bound, and the pressure can be several powers of ten off, so any etching, onset or end of growth there is unsure. In rev-vdW-DF2 at 50 to 275 °C the cycles leave over 1.5 units of adsorbed oxide on each nm². It's crowded by its footprint, a rough rule on which the growth can depend strongly.", "rev-vdW-DF2": 673.0, "r²SCAN+rVV10": 698.0, "optB88-vdW": 673.0}], "agreement": {"margin": 25.0, "all methods but RPBE": {"on_each_member's_sign": {"agree": 2, "disagree": 0}, "on_each_pair's_order": {"agree": 1, "disagree": 0}}, "all methods": {"on_each_member's_sign": {"agree": 2, "disagree": 0}, "on_each_pair's_order": {"agree": 1, "disagree": 0}}, "rev-vdW-DF2 against r²SCAN+rVV10": {"on_each_member's_sign": {"agree": 2, "disagree": 0}, "on_each_pair's_order": {"agree": 1, "disagree": 0}, "mean_difference": -25.0, "mean_absolute_difference_as_percent_of_the_mean_size": 4.7, "mean_absolute_difference_in_changes_between_members_as_percent_of_their_mean_size": 0.0}, "optB88-vdW against r²SCAN+rVV10": {"on_each_member's_sign": {"agree": 2, "disagree": 0}, "on_each_pair's_order": {"agree": 1, "disagree": 0}, "mean_difference": -25.0, "mean_absolute_difference_as_percent_of_the_mean_size": 4.7, "mean_absolute_difference_in_changes_between_members_as_percent_of_their_mean_size": 0.0}}}, {"quantity": "the lowest temperature at which one dose of the precursor by itself leaves a C atom a nm² in broken ligands, in K", "methods_and_checks": ["Our own mean-field simulations of thermal ALD on one face of the film, every 25 °C from 50 to 650 °C, with rate constants from plane-wave DFT: rev-vdW-DF2's structures and vibrations, and each functional's single points. Doses are 10 Pa of the precursor for 2 s and 100 Pa of each co-reactant for 10 s. optB88-vdW is close kin to rev-vdW-DF2, and RPBE has no dispersion, which can give a molecule a false barrier to landing. The model has only the film's own surface and buries free carbon only where a quantity says so, so it can miss the decomposition that ends a real window. It assumes that by-products never return, so that an uphill cycle can run, that a dose of Si or B limits itself, and that just one layer of a compound film can react in a cycle, and mixes freely. It also assumes that H and a co-reactant's own species don't crowd the precursor's, though in DFT's layers they do. Many windows rest on that, so a note gives rev-vdW-DF2's value with shared crowding where it differs. Each cycle has its own list of steps, whose choice can change a carbon-bearing precursor's growth hundreds of times, and decide whether there is any. A full layer can jam, since a step's products need their whole size in it, which can give a false lack of growth. Growth can be very sensitive to those sizes: making one residue 7% smaller cut one cycle's a hundredfold, and giving fragments that differ only in H their own sizes, in place of one, moved some onsets by over 200 K, in several functionals alike. Growth counts as the film's where it's near its composition, the precursor doesn't go on depositing with its residues, and no one foreign solid stays favoured, with over one atom a nm² of its foreign elements on the face, through all the doses (in unlimited growth, the precursor's) of the last cycle, or of most of the last ones where they swing. One usually is after some dose, so a real film may be impure. Growth doesn't count as self-limited where a longer dose of the precursor, or of a co-reactant with Al or Zn, was found to raise the deposit steeply, to several layers. All four functionals put every checked deposition from a halide, a carbonyl or RuO4 too far uphill, by about half of its enthalpy's mean size, so a lack of growth, or etching, may be false even where they agree. This model missed our pass mark against published processes (70% of each outcome right, and temperatures within 50 K, better than guessing their median and 75% in order). So did an earlier version, whose cases guided its changes. It ran at its own doses, on flat faces, and is fitted to no case, but wasn't built blind to any. Growth counted, self-limited or not, at any temperature that the paper tried, unless one foreign solid stayed favoured. The figures are rev-vdW-DF2's. Its new cases are too few for a pass. Of 6 processes that grew the metal, it grew it in 3, but all of those are just old cases with one more dose. In 6 that grew an oxide or a nitride, it grew no metal, but nothing else either. For 7 precursors, its temperatures of decomposition were a mean 219 K from the published ones (42% of the absolute temperature; +162 K with its sign), or 120 K (23%; +40 K) if their carbon can become graphite, against 85 K for guessing their median. Many of the published ones are only upper bounds, and one is disputed. On the old cases, which are no test of the changes, it grew the metal in 19 of the 24 that did (RPBE in 4, and rev-vdW-DF2 in 2 if every adsorbate crowds every other), and wrongly in 3 of the 11 that didn't. It was off by 78 K (16%; +58 K) in 18 lowest reported temperatures of growth, against 47 K for guessing, and by 267 K (50%; +255 K) in 8 of decomposition, or 126 K (24%; +37 K) with graphite, against 86 K. Temperatures outside 50 to 650 °C count as those ends, and without graphite 9 of the 15 precursors didn't decompose below 650 °C. Most of the processes that grew the metal burn the ligands of Ru, Rh or Ir, and none confirms the model's growth from a chloride, or of a silicide or an aluminide. The model also missed our pass mark on published processes for Co, Cu, Ni, Pt, W and four nitrides, with no silicide or aluminide among them. They were listed beforehand, but the model was then changed after runs on closely related cycles, and a few weren't calculated. In rev-vdW-DF2 it grew the metal in 13 of 15 that did (7 if every adsorbate crowds every other, and 4 in RPBE), though two of those were only a Cu precursor's own decomposition. The count stayed at 13 until more of nitrogen's steps were added, which made it 14, but that came after these results had been seen, so the gain is no test. It grew the metal in just 2 of 12 more that had been set aside as poorer tests. It grew a conducting nitride in 2 of 10 that did, and only from 450 °C. Of 28 that gave an oxide, another nitride or nothing, it wrongly grew the conductor in 11 (4 with that crowding), and nothing in 14. With O₂ or O₃ as the only co-reactant, all 12 processes of Co, Cu, Ni and W really gave oxides, but it gave the metal in 7. It was off by a mean 122 K (23% of the absolute temperature; +89 K with its sign) in 11 lowest reported temperatures of growth, most of all on the nitrides, against 79 K for guessing their median. In 11 temperatures of decomposition, many only bounds and none on Cu or Ni, it was off by 264 K (51%; +264 K), or 135 K (26%; +84 K) with graphite, against 66 K. Those figures count as 650 °C the 2 that didn't grow below that, and the 7 that didn't decompose (1 with graphite)."], "members": [{"member": "Ru(C2H5)Cp(CO)2", "note": "Perhaps lower in rev-vdW-DF2, r²SCAN+rVV10, optB88-vdW and RPBE. The precursor's carbon has no sink in the model's main runs, so any that stays shuts the face, and limits the growth by assumption. A lack of deposition by the precursor alone, or a window's upper end, is therefore no sign that it's stable. In the other limit, if its carbon can also become graphite with no barrier, which may be too easy, the precursor alone first goes on depositing at 325 °C in rev-vdW-DF2. Only bare C atoms and chains become graphite, so any other fragments can jam the face, and delay that by over 100 K.", "rev-vdW-DF2": 323.0, "r²SCAN+rVV10": 323.0, "optB88-vdW": 323.0, "RPBE": 323.0}, {"member": "Ru(C6H6)(chd)", "note": "None up to 923 K in RPBE. Perhaps lower in rev-vdW-DF2, r²SCAN+rVV10 and optB88-vdW. The precursor's carbon has no sink in the model's main runs, so any that stays shuts the face, and limits the growth by assumption. A lack of deposition by the precursor alone, or a window's upper end, is therefore no sign that it's stable. In the other limit, if its carbon can also become graphite with no barrier, which may be too easy, the precursor alone first goes on depositing at 325 °C in rev-vdW-DF2. Only bare C atoms and chains become graphite, so any other fragments can jam the face, and delay that by over 100 K.", "rev-vdW-DF2": 323.0, "r²SCAN+rVV10": 323.0, "optB88-vdW": 323.0}, {"member": "Ru(CH2CHCHCH2)(PhEt)", "note": "Perhaps lower in rev-vdW-DF2, r²SCAN+rVV10, optB88-vdW and RPBE. As the precursor lands, a ligand already lets go of much of its hold on the metal, so its binding includes that, and its first barriers aren't those of the whole molecule. Whether a search finds such a form is partly chance, and can make similar precursors' binding differ by over 2 eV. The precursor's carbon has no sink in the model's main runs, so any that stays shuts the face, and limits the growth by assumption. A lack of deposition by the precursor alone, or a window's upper end, is therefore no sign that it's stable. In the other limit, if its carbon can also become graphite with no barrier, which may be too easy, the precursor alone first goes on depositing at 400 °C in rev-vdW-DF2. Only bare C atoms and chains become graphite, so any other fragments can jam the face, and delay that by over 100 K.", "rev-vdW-DF2": 323.0, "r²SCAN+rVV10": 323.0, "optB88-vdW": 323.0, "RPBE": 323.0}, {"member": "Ru(EtCp)(dmpd)", "note": "None up to 923 K in RPBE. Perhaps lower in rev-vdW-DF2, r²SCAN+rVV10 and optB88-vdW. The precursor's carbon has no sink in the model's main runs, so any that stays shuts the face, and limits the growth by assumption. A lack of deposition by the precursor alone, or a window's upper end, is therefore no sign that it's stable. In the other limit, if its carbon can also become graphite with no barrier, which may be too easy, the precursor alone first goes on depositing at 300 °C in rev-vdW-DF2. Only bare C atoms and chains become graphite, so any other fragments can jam the face, and delay that by over 100 K.", "rev-vdW-DF2": 323.0, "r²SCAN+rVV10": 323.0, "optB88-vdW": 323.0}, {"member": "Ru(EtCp)2", "note": "None up to 923 K in RPBE. Perhaps lower in rev-vdW-DF2, r²SCAN+rVV10 and optB88-vdW. The precursor's carbon has no sink in the model's main runs, so any that stays shuts the face, and limits the growth by assumption. A lack of deposition by the precursor alone, or a window's upper end, is therefore no sign that it's stable. In the other limit, if its carbon can also become graphite with no barrier, which may be too easy, the precursor alone first goes on depositing at 325 °C in rev-vdW-DF2. Only bare C atoms and chains become graphite, so any other fragments can jam the face, and delay that by over 100 K.", "rev-vdW-DF2": 323.0, "r²SCAN+rVV10": 323.0, "optB88-vdW": 323.0}, {"member": "Ru(Me-amd)2(CO)2", "note": "Perhaps lower in rev-vdW-DF2, r²SCAN+rVV10, optB88-vdW and RPBE. As the precursor lands, a ligand already lets go of much of its hold on the metal, so its binding includes that, and its first barriers aren't those of the whole molecule. Whether a search finds such a form is partly chance, and can make similar precursors' binding differ by over 2 eV. The precursor's carbon has no sink in the model's main runs, so any that stays shuts the face, and limits the growth by assumption. A lack of deposition by the precursor alone, or a window's upper end, is therefore no sign that it's stable. In the other limit, if its carbon can also become graphite with no barrier, which may be too easy, the precursor alone first goes on depositing at 125 °C in rev-vdW-DF2. Only bare C atoms and chains become graphite, so any other fragments can jam the face, and delay that by over 100 K.", "rev-vdW-DF2": 323.0, "r²SCAN+rVV10": 323.0, "optB88-vdW": 323.0, "RPBE": 323.0}, {"member": "Ru(PhEt)(chd)", "note": "None up to 923 K in RPBE. Perhaps lower in rev-vdW-DF2, r²SCAN+rVV10 and optB88-vdW. The precursor's carbon has no sink in the model's main runs, so any that stays shuts the face, and limits the growth by assumption. A lack of deposition by the precursor alone, or a window's upper end, is therefore no sign that it's stable. In the other limit, if its carbon can also become graphite with no barrier, which may be too easy, the precursor alone first goes on depositing at 350 °C in rev-vdW-DF2. Only bare C atoms and chains become graphite, so any other fragments can jam the face, and delay that by over 100 K.", "rev-vdW-DF2": 323.0, "r²SCAN+rVV10": 323.0, "optB88-vdW": 323.0}, {"member": "Ru(acac)2(CO)2", "note": "Perhaps lower in rev-vdW-DF2, r²SCAN+rVV10, optB88-vdW and RPBE. As the precursor lands, a ligand already lets go of much of its hold on the metal, so its binding includes that, and its first barriers aren't those of the whole molecule. Whether a search finds such a form is partly chance, and can make similar precursors' binding differ by over 2 eV. The precursor's carbon has no sink in the model's main runs, so any that stays shuts the face, and limits the growth by assumption. A lack of deposition by the precursor alone, or a window's upper end, is therefore no sign that it's stable. In the other limit, if its carbon can also become graphite with no barrier, which may be too easy, the precursor alone first goes on depositing at 150 °C in rev-vdW-DF2. Only bare C atoms and chains become graphite, so any other fragments can jam the face, and delay that by over 100 K.", "rev-vdW-DF2": 323.0, "r²SCAN+rVV10": 323.0, "optB88-vdW": 323.0, "RPBE": 323.0}, {"member": "Ru(acac)3", "note": "Perhaps lower in rev-vdW-DF2, r²SCAN+rVV10, optB88-vdW and RPBE. As the precursor lands, a ligand already lets go of much of its hold on the metal, so its binding includes that, and its first barriers aren't those of the whole molecule. Whether a search finds such a form is partly chance, and can make similar precursors' binding differ by over 2 eV. The precursor's carbon has no sink in the model's main runs, so any that stays shuts the face, and limits the growth by assumption. A lack of deposition by the precursor alone, or a window's upper end, is therefore no sign that it's stable. In the other limit, if its carbon can also become graphite with no barrier, which may be too easy, the precursor alone first goes on depositing at 175 °C in rev-vdW-DF2. Only bare C atoms and chains become graphite, so any other fragments can jam the face, and delay that by over 100 K.", "rev-vdW-DF2": 323.0, "r²SCAN+rVV10": 323.0, "optB88-vdW": 323.0, "RPBE": 323.0}, {"member": "Ru(chd)(CO)3", "note": "As the precursor lands, a ligand already lets go of much of its hold on the metal, so its binding includes that, and its first barriers aren't those of the whole molecule. Whether a search finds such a form is partly chance, and can make similar precursors' binding differ by over 2 eV. The precursor's carbon has no sink in the model's main runs, so any that stays shuts the face, and limits the growth by assumption. A lack of deposition by the precursor alone, or a window's upper end, is therefore no sign that it's stable. In the other limit, if its carbon can also become graphite with no barrier, which may be too easy, the precursor alone first goes on depositing at 75 °C in rev-vdW-DF2. Only bare C atoms and chains become graphite, so any other fragments can jam the face, and delay that by over 100 K.", "r²SCAN+rVV10": 623.0, "optB88-vdW": 623.0, "RPBE": 548.0}, {"member": "Ru(cymene)(chd)", "note": "None up to 923 K in RPBE. Perhaps lower in rev-vdW-DF2, r²SCAN+rVV10 and optB88-vdW. The precursor's carbon has no sink in the model's main runs, so any that stays shuts the face, and limits the growth by assumption. A lack of deposition by the precursor alone, or a window's upper end, is therefore no sign that it's stable. In the other limit, if its carbon can also become graphite with no barrier, which may be too easy, the precursor alone first goes on depositing at 300 °C in rev-vdW-DF2. Only bare C atoms and chains become graphite, so any other fragments can jam the face, and delay that by over 100 K.", "rev-vdW-DF2": 323.0, "r²SCAN+rVV10": 323.0, "optB88-vdW": 323.0}, {"member": "Ru(dmbd)(CO)3", "note": "Perhaps lower in rev-vdW-DF2, r²SCAN+rVV10, optB88-vdW and RPBE. As the precursor lands, a ligand already lets go of much of its hold on the metal, so its binding includes that, and its first barriers aren't those of the whole molecule. Whether a search finds such a form is partly chance, and can make similar precursors' binding differ by over 2 eV. The precursor's carbon has no sink in the model's main runs, so any that stays shuts the face, and limits the growth by assumption. A lack of deposition by the precursor alone, or a window's upper end, is therefore no sign that it's stable. In the other limit, if its carbon can also become graphite with no barrier, which may be too easy, the precursor alone first goes on depositing at 275 °C in rev-vdW-DF2. Only bare C atoms and chains become graphite, so any other fragments can jam the face, and delay that by over 100 K.", "rev-vdW-DF2": 323.0, "r²SCAN+rVV10": 323.0, "optB88-vdW": 323.0, "RPBE": 323.0}, {"member": "Ru(dmpd)2", "note": "None up to 923 K in RPBE. Perhaps lower in rev-vdW-DF2, r²SCAN+rVV10 and optB88-vdW. The precursor's carbon has no sink in the model's main runs, so any that stays shuts the face, and limits the growth by assumption. A lack of deposition by the precursor alone, or a window's upper end, is therefore no sign that it's stable. In the other limit, if its carbon can also become graphite with no barrier, which may be too easy, the precursor alone first goes on depositing at 125 °C in rev-vdW-DF2. Only bare C atoms and chains become graphite, so any other fragments can jam the face, and delay that by over 100 K.", "rev-vdW-DF2": 323.0, "r²SCAN+rVV10": 323.0, "optB88-vdW": 323.0}, {"member": "Ru(tmm)(CO)3", "note": "Perhaps lower in rev-vdW-DF2, r²SCAN+rVV10, optB88-vdW and RPBE. The precursor's carbon has no sink in the model's main runs, so any that stays shuts the face, and limits the growth by assumption. A lack of deposition by the precursor alone, or a window's upper end, is therefore no sign that it's stable. In the other limit, if its carbon can also become graphite with no barrier, which may be too easy, the precursor alone first goes on depositing at 275 °C in rev-vdW-DF2. Only bare C atoms and chains become graphite, so any other fragments can jam the face, and delay that by over 100 K.", "rev-vdW-DF2": 323.0, "r²SCAN+rVV10": 323.0, "optB88-vdW": 323.0, "RPBE": 323.0}, {"member": "RuCp2", "note": "None up to 923 K in RPBE. Perhaps lower in rev-vdW-DF2, r²SCAN+rVV10 and optB88-vdW. The precursor's carbon has no sink in the model's main runs, so any that stays shuts the face, and limits the growth by assumption. A lack of deposition by the precursor alone, or a window's upper end, is therefore no sign that it's stable. In the other limit, if its carbon can also become graphite with no barrier, which may be too easy, the precursor alone first goes on depositing at 325 °C in rev-vdW-DF2. Only bare C atoms and chains become graphite, so any other fragments can jam the face, and delay that by over 100 K.", "rev-vdW-DF2": 323.0, "r²SCAN+rVV10": 323.0, "optB88-vdW": 323.0}]}, {"quantity": "the lowest temperature at which the precursor by itself goes on depositing if its carbon can also become graphite with no barrier, in K", "methods_and_checks": ["Our own mean-field simulations of thermal ALD on one face of the film, every 25 °C from 50 to 650 °C, with rate constants from plane-wave DFT: rev-vdW-DF2's structures and vibrations, and each functional's single points. Doses are 10 Pa of the precursor for 2 s and 100 Pa of each co-reactant for 10 s. optB88-vdW is close kin to rev-vdW-DF2, and RPBE has no dispersion, which can give a molecule a false barrier to landing. The model has only the film's own surface and buries free carbon only where a quantity says so, so it can miss the decomposition that ends a real window. It assumes that by-products never return, so that an uphill cycle can run, that a dose of Si or B limits itself, and that just one layer of a compound film can react in a cycle, and mixes freely. It also assumes that H and a co-reactant's own species don't crowd the precursor's, though in DFT's layers they do. Many windows rest on that, so a note gives rev-vdW-DF2's value with shared crowding where it differs. Each cycle has its own list of steps, whose choice can change a carbon-bearing precursor's growth hundreds of times, and decide whether there is any. A full layer can jam, since a step's products need their whole size in it, which can give a false lack of growth. Growth can be very sensitive to those sizes: making one residue 7% smaller cut one cycle's a hundredfold, and giving fragments that differ only in H their own sizes, in place of one, moved some onsets by over 200 K, in several functionals alike. Growth counts as the film's where it's near its composition, the precursor doesn't go on depositing with its residues, and no one foreign solid stays favoured, with over one atom a nm² of its foreign elements on the face, through all the doses (in unlimited growth, the precursor's) of the last cycle, or of most of the last ones where they swing. One usually is after some dose, so a real film may be impure. Growth doesn't count as self-limited where a longer dose of the precursor, or of a co-reactant with Al or Zn, was found to raise the deposit steeply, to several layers. All four functionals put every checked deposition from a halide, a carbonyl or RuO4 too far uphill, by about half of its enthalpy's mean size, so a lack of growth, or etching, may be false even where they agree. This model missed our pass mark against published processes (70% of each outcome right, and temperatures within 50 K, better than guessing their median and 75% in order). So did an earlier version, whose cases guided its changes. It ran at its own doses, on flat faces, and is fitted to no case, but wasn't built blind to any. Growth counted, self-limited or not, at any temperature that the paper tried, unless one foreign solid stayed favoured. The figures are rev-vdW-DF2's. Its new cases are too few for a pass. Of 6 processes that grew the metal, it grew it in 3, but all of those are just old cases with one more dose. In 6 that grew an oxide or a nitride, it grew no metal, but nothing else either. For 7 precursors, its temperatures of decomposition were a mean 219 K from the published ones (42% of the absolute temperature; +162 K with its sign), or 120 K (23%; +40 K) if their carbon can become graphite, against 85 K for guessing their median. Many of the published ones are only upper bounds, and one is disputed. On the old cases, which are no test of the changes, it grew the metal in 19 of the 24 that did (RPBE in 4, and rev-vdW-DF2 in 2 if every adsorbate crowds every other), and wrongly in 3 of the 11 that didn't. It was off by 78 K (16%; +58 K) in 18 lowest reported temperatures of growth, against 47 K for guessing, and by 267 K (50%; +255 K) in 8 of decomposition, or 126 K (24%; +37 K) with graphite, against 86 K. Temperatures outside 50 to 650 °C count as those ends, and without graphite 9 of the 15 precursors didn't decompose below 650 °C. Most of the processes that grew the metal burn the ligands of Ru, Rh or Ir, and none confirms the model's growth from a chloride, or of a silicide or an aluminide. The model also missed our pass mark on published processes for Co, Cu, Ni, Pt, W and four nitrides, with no silicide or aluminide among them. They were listed beforehand, but the model was then changed after runs on closely related cycles, and a few weren't calculated. In rev-vdW-DF2 it grew the metal in 13 of 15 that did (7 if every adsorbate crowds every other, and 4 in RPBE), though two of those were only a Cu precursor's own decomposition. The count stayed at 13 until more of nitrogen's steps were added, which made it 14, but that came after these results had been seen, so the gain is no test. It grew the metal in just 2 of 12 more that had been set aside as poorer tests. It grew a conducting nitride in 2 of 10 that did, and only from 450 °C. Of 28 that gave an oxide, another nitride or nothing, it wrongly grew the conductor in 11 (4 with that crowding), and nothing in 14. With O₂ or O₃ as the only co-reactant, all 12 processes of Co, Cu, Ni and W really gave oxides, but it gave the metal in 7. It was off by a mean 122 K (23% of the absolute temperature; +89 K with its sign) in 11 lowest reported temperatures of growth, most of all on the nitrides, against 79 K for guessing their median. In 11 temperatures of decomposition, many only bounds and none on Cu or Ni, it was off by 264 K (51%; +264 K), or 135 K (26%; +84 K) with graphite, against 66 K. Those figures count as 650 °C the 2 that didn't grow below that, and the 7 that didn't decompose (1 with graphite)."], "members": [{"member": "Ru(C2H5)Cp(CO)2", "note": "No temperature can be given in RPBE. The precursor's carbon has no sink in the model's main runs, so any that stays shuts the face, and limits the growth by assumption. A lack of deposition by the precursor alone, or a window's upper end, is therefore no sign that it's stable. In the other limit, if its carbon can also become graphite with no barrier, which may be too easy, the precursor alone first goes on depositing at 325 °C in rev-vdW-DF2. Only bare C atoms and chains become graphite, so any other fragments can jam the face, and delay that by over 100 K.", "r²SCAN+rVV10": 623.0}, {"member": "Ru(C6H6)(chd)", "note": "No temperature can be given in RPBE. The precursor's carbon has no sink in the model's main runs, so any that stays shuts the face, and limits the growth by assumption. A lack of deposition by the precursor alone, or a window's upper end, is therefore no sign that it's stable. In the other limit, if its carbon can also become graphite with no barrier, which may be too easy, the precursor alone first goes on depositing at 325 °C in rev-vdW-DF2. Only bare C atoms and chains become graphite, so any other fragments can jam the face, and delay that by over 100 K.", "r²SCAN+rVV10": 348.0}, {"member": "Ru(CH2CHCHCH2)(PhEt)", "note": "With shared crowding, 623 K. As the precursor lands, a ligand already lets go of much of its hold on the metal, so its binding includes that, and its first barriers aren't those of the whole molecule. Whether a search finds such a form is partly chance, and can make similar precursors' binding differ by over 2 eV. The precursor's carbon has no sink in the model's main runs, so any that stays shuts the face, and limits the growth by assumption. A lack of deposition by the precursor alone, or a window's upper end, is therefore no sign that it's stable. In the other limit, if its carbon can also become graphite with no barrier, which may be too easy, the precursor alone first goes on depositing at 400 °C in rev-vdW-DF2. Only bare C atoms and chains become graphite, so any other fragments can jam the face, and delay that by over 100 K.", "rev-vdW-DF2": 673.0, "r²SCAN+rVV10": 723.0, "RPBE": 498.0}, {"member": "Ru(EtCp)(dmpd)", "note": "No temperature can be given in RPBE. The precursor's carbon has no sink in the model's main runs, so any that stays shuts the face, and limits the growth by assumption. A lack of deposition by the precursor alone, or a window's upper end, is therefore no sign that it's stable. In the other limit, if its carbon can also become graphite with no barrier, which may be too easy, the precursor alone first goes on depositing at 300 °C in rev-vdW-DF2. Only bare C atoms and chains become graphite, so any other fragments can jam the face, and delay that by over 100 K.", "r²SCAN+rVV10": 623.0}, {"member": "Ru(EtCp)2", "note": "No temperature can be given in RPBE. The precursor's carbon has no sink in the model's main runs, so any that stays shuts the face, and limits the growth by assumption. A lack of deposition by the precursor alone, or a window's upper end, is therefore no sign that it's stable. In the other limit, if its carbon can also become graphite with no barrier, which may be too easy, the precursor alone first goes on depositing at 325 °C in rev-vdW-DF2. Only bare C atoms and chains become graphite, so any other fragments can jam the face, and delay that by over 100 K.", "r²SCAN+rVV10": 623.0}, {"member": "Ru(Me-amd)2(CO)2", "note": "No temperature can be given in RPBE. With shared crowding, 423 K. As the precursor lands, a ligand already lets go of much of its hold on the metal, so its binding includes that, and its first barriers aren't those of the whole molecule. Whether a search finds such a form is partly chance, and can make similar precursors' binding differ by over 2 eV. The precursor's carbon has no sink in the model's main runs, so any that stays shuts the face, and limits the growth by assumption. A lack of deposition by the precursor alone, or a window's upper end, is therefore no sign that it's stable. In the other limit, if its carbon can also become graphite with no barrier, which may be too easy, the precursor alone first goes on depositing at 125 °C in rev-vdW-DF2. Only bare C atoms and chains become graphite, so any other fragments can jam the face, and delay that by over 100 K.", "rev-vdW-DF2": 398.0, "r²SCAN+rVV10": 448.0, "optB88-vdW": 398.0}, {"member": "Ru(PhEt)(chd)", "note": "No temperature can be given in RPBE. The precursor's carbon has no sink in the model's main runs, so any that stays shuts the face, and limits the growth by assumption. A lack of deposition by the precursor alone, or a window's upper end, is therefore no sign that it's stable. In the other limit, if its carbon can also become graphite with no barrier, which may be too easy, the precursor alone first goes on depositing at 350 °C in rev-vdW-DF2. Only bare C atoms and chains become graphite, so any other fragments can jam the face, and delay that by over 100 K.", "rev-vdW-DF2": 623.0, "r²SCAN+rVV10": 673.0}, {"member": "Ru(acac)2(CO)2", "note": "No temperature can be given in RPBE. With shared crowding, 398 K. As the precursor lands, a ligand already lets go of much of its hold on the metal, so its binding includes that, and its first barriers aren't those of the whole molecule. Whether a search finds such a form is partly chance, and can make similar precursors' binding differ by over 2 eV. The precursor's carbon has no sink in the model's main runs, so any that stays shuts the face, and limits the growth by assumption. A lack of deposition by the precursor alone, or a window's upper end, is therefore no sign that it's stable. In the other limit, if its carbon can also become graphite with no barrier, which may be too easy, the precursor alone first goes on depositing at 150 °C in rev-vdW-DF2. Only bare C atoms and chains become graphite, so any other fragments can jam the face, and delay that by over 100 K.", "rev-vdW-DF2": 423.0, "r²SCAN+rVV10": 448.0, "optB88-vdW": 423.0}, {"member": "Ru(acac)3", "note": "No temperature can be given in RPBE. As the precursor lands, a ligand already lets go of much of its hold on the metal, so its binding includes that, and its first barriers aren't those of the whole molecule. Whether a search finds such a form is partly chance, and can make similar precursors' binding differ by over 2 eV. The precursor's carbon has no sink in the model's main runs, so any that stays shuts the face, and limits the growth by assumption. A lack of deposition by the precursor alone, or a window's upper end, is therefore no sign that it's stable. In the other limit, if its carbon can also become graphite with no barrier, which may be too easy, the precursor alone first goes on depositing at 175 °C in rev-vdW-DF2. Only bare C atoms and chains become graphite, so any other fragments can jam the face, and delay that by over 100 K.", "rev-vdW-DF2": 448.0, "r²SCAN+rVV10": 473.0, "optB88-vdW": 448.0}, {"member": "Ru(chd)(CO)3", "note": "Perhaps lower in RPBE. As the precursor lands, a ligand already lets go of much of its hold on the metal, so its binding includes that, and its first barriers aren't those of the whole molecule. Whether a search finds such a form is partly chance, and can make similar precursors' binding differ by over 2 eV. The precursor's carbon has no sink in the model's main runs, so any that stays shuts the face, and limits the growth by assumption. A lack of deposition by the precursor alone, or a window's upper end, is therefore no sign that it's stable. In the other limit, if its carbon can also become graphite with no barrier, which may be too easy, the precursor alone first goes on depositing at 75 °C in rev-vdW-DF2. Only bare C atoms and chains become graphite, so any other fragments can jam the face, and delay that by over 100 K.", "rev-vdW-DF2": 348.0, "r²SCAN+rVV10": 373.0, "optB88-vdW": 348.0, "RPBE": 323.0}, {"member": "Ru(cymene)(chd)", "note": "No temperature can be given in RPBE. The precursor's carbon has no sink in the model's main runs, so any that stays shuts the face, and limits the growth by assumption. A lack of deposition by the precursor alone, or a window's upper end, is therefore no sign that it's stable. In the other limit, if its carbon can also become graphite with no barrier, which may be too easy, the precursor alone first goes on depositing at 300 °C in rev-vdW-DF2. Only bare C atoms and chains become graphite, so any other fragments can jam the face, and delay that by over 100 K.", "r²SCAN+rVV10": 623.0}, {"member": "Ru(dmbd)(CO)3", "note": "As the precursor lands, a ligand already lets go of much of its hold on the metal, so its binding includes that, and its first barriers aren't those of the whole molecule. Whether a search finds such a form is partly chance, and can make similar precursors' binding differ by over 2 eV. The precursor's carbon has no sink in the model's main runs, so any that stays shuts the face, and limits the growth by assumption. A lack of deposition by the precursor alone, or a window's upper end, is therefore no sign that it's stable. In the other limit, if its carbon can also become graphite with no barrier, which may be too easy, the precursor alone first goes on depositing at 275 °C in rev-vdW-DF2. Only bare C atoms and chains become graphite, so any other fragments can jam the face, and delay that by over 100 K.", "rev-vdW-DF2": 548.0, "r²SCAN+rVV10": 548.0, "RPBE": 473.0}, {"member": "Ru(dmpd)2", "note": "No temperature can be given in RPBE. With shared crowding, 448 K. The precursor's carbon has no sink in the model's main runs, so any that stays shuts the face, and limits the growth by assumption. A lack of deposition by the precursor alone, or a window's upper end, is therefore no sign that it's stable. In the other limit, if its carbon can also become graphite with no barrier, which may be too easy, the precursor alone first goes on depositing at 125 °C in rev-vdW-DF2. Only bare C atoms and chains become graphite, so any other fragments can jam the face, and delay that by over 100 K.", "rev-vdW-DF2": 398.0, "r²SCAN+rVV10": 423.0, "optB88-vdW": 423.0}, {"member": "Ru(tmm)(CO)3", "note": "With shared crowding, 523 K. The precursor's carbon has no sink in the model's main runs, so any that stays shuts the face, and limits the growth by assumption. A lack of deposition by the precursor alone, or a window's upper end, is therefore no sign that it's stable. In the other limit, if its carbon can also become graphite with no barrier, which may be too easy, the precursor alone first goes on depositing at 275 °C in rev-vdW-DF2. Only bare C atoms and chains become graphite, so any other fragments can jam the face, and delay that by over 100 K.", "rev-vdW-DF2": 548.0, "r²SCAN+rVV10": 548.0, "RPBE": 473.0}, {"member": "RuCp2", "note": "No temperature can be given in RPBE. The precursor's carbon has no sink in the model's main runs, so any that stays shuts the face, and limits the growth by assumption. A lack of deposition by the precursor alone, or a window's upper end, is therefore no sign that it's stable. In the other limit, if its carbon can also become graphite with no barrier, which may be too easy, the precursor alone first goes on depositing at 325 °C in rev-vdW-DF2. Only bare C atoms and chains become graphite, so any other fragments can jam the face, and delay that by over 100 K.", "r²SCAN+rVV10": 623.0}]}, {"quantity": "the width of the film's window of self-limited growth up to 400 °C, in K (25 for each temperature in it)", "methods_and_checks": ["Our own mean-field simulations of thermal ALD on one face of the film, every 25 °C from 50 to 650 °C, with rate constants from plane-wave DFT: rev-vdW-DF2's structures and vibrations, and each functional's single points. Doses are 10 Pa of the precursor for 2 s and 100 Pa of each co-reactant for 10 s. optB88-vdW is close kin to rev-vdW-DF2, and RPBE has no dispersion, which can give a molecule a false barrier to landing. The model has only the film's own surface and buries free carbon only where a quantity says so, so it can miss the decomposition that ends a real window. It assumes that by-products never return, so that an uphill cycle can run, that a dose of Si or B limits itself, and that just one layer of a compound film can react in a cycle, and mixes freely. It also assumes that H and a co-reactant's own species don't crowd the precursor's, though in DFT's layers they do. Many windows rest on that, so a note gives rev-vdW-DF2's value with shared crowding where it differs. Each cycle has its own list of steps, whose choice can change a carbon-bearing precursor's growth hundreds of times, and decide whether there is any. A full layer can jam, since a step's products need their whole size in it, which can give a false lack of growth. Growth can be very sensitive to those sizes: making one residue 7% smaller cut one cycle's a hundredfold, and giving fragments that differ only in H their own sizes, in place of one, moved some onsets by over 200 K, in several functionals alike. Growth counts as the film's where it's near its composition, the precursor doesn't go on depositing with its residues, and no one foreign solid stays favoured, with over one atom a nm² of its foreign elements on the face, through all the doses (in unlimited growth, the precursor's) of the last cycle, or of most of the last ones where they swing. One usually is after some dose, so a real film may be impure. Growth doesn't count as self-limited where a longer dose of the precursor, or of a co-reactant with Al or Zn, was found to raise the deposit steeply, to several layers. All four functionals put every checked deposition from a halide, a carbonyl or RuO4 too far uphill, by about half of its enthalpy's mean size, so a lack of growth, or etching, may be false even where they agree. This model missed our pass mark against published processes (70% of each outcome right, and temperatures within 50 K, better than guessing their median and 75% in order). So did an earlier version, whose cases guided its changes. It ran at its own doses, on flat faces, and is fitted to no case, but wasn't built blind to any. Growth counted, self-limited or not, at any temperature that the paper tried, unless one foreign solid stayed favoured. The figures are rev-vdW-DF2's. Its new cases are too few for a pass. Of 6 processes that grew the metal, it grew it in 3, but all of those are just old cases with one more dose. In 6 that grew an oxide or a nitride, it grew no metal, but nothing else either. For 7 precursors, its temperatures of decomposition were a mean 219 K from the published ones (42% of the absolute temperature; +162 K with its sign), or 120 K (23%; +40 K) if their carbon can become graphite, against 85 K for guessing their median. Many of the published ones are only upper bounds, and one is disputed. On the old cases, which are no test of the changes, it grew the metal in 19 of the 24 that did (RPBE in 4, and rev-vdW-DF2 in 2 if every adsorbate crowds every other), and wrongly in 3 of the 11 that didn't. It was off by 78 K (16%; +58 K) in 18 lowest reported temperatures of growth, against 47 K for guessing, and by 267 K (50%; +255 K) in 8 of decomposition, or 126 K (24%; +37 K) with graphite, against 86 K. Temperatures outside 50 to 650 °C count as those ends, and without graphite 9 of the 15 precursors didn't decompose below 650 °C. Most of the processes that grew the metal burn the ligands of Ru, Rh or Ir, and none confirms the model's growth from a chloride, or of a silicide or an aluminide. The model also missed our pass mark on published processes for Co, Cu, Ni, Pt, W and four nitrides, with no silicide or aluminide among them. They were listed beforehand, but the model was then changed after runs on closely related cycles, and a few weren't calculated. In rev-vdW-DF2 it grew the metal in 13 of 15 that did (7 if every adsorbate crowds every other, and 4 in RPBE), though two of those were only a Cu precursor's own decomposition. The count stayed at 13 until more of nitrogen's steps were added, which made it 14, but that came after these results had been seen, so the gain is no test. It grew the metal in just 2 of 12 more that had been set aside as poorer tests. It grew a conducting nitride in 2 of 10 that did, and only from 450 °C. Of 28 that gave an oxide, another nitride or nothing, it wrongly grew the conductor in 11 (4 with that crowding), and nothing in 14. With O₂ or O₃ as the only co-reactant, all 12 processes of Co, Cu, Ni and W really gave oxides, but it gave the metal in 7. It was off by a mean 122 K (23% of the absolute temperature; +89 K with its sign) in 11 lowest reported temperatures of growth, most of all on the nitrides, against 79 K for guessing their median. In 11 temperatures of decomposition, many only bounds and none on Cu or Ni, it was off by 264 K (51%; +264 K), or 135 K (26%; +84 K) with graphite, against 66 K. Those figures count as 650 °C the 2 that didn't grow below that, and the 7 that didn't decompose (1 with graphite)."], "members": [{"member": "Ru(C2H5)Cp(CO)2", "note": "With shared crowding, 0 K. The precursor's own deposition leaves 0 K of rev-vdW-DF2's window if its carbon can also become graphite with no barrier. At 400 °C rev-vdW-DF2 favours solid C after Ru(C2H5)Cp(CO)2, by 0.84 eV an atom. The model keeps such atoms on top, for another dose to remove, so a real film may be less pure, or that solid. The precursor's carbon has no sink in the model's main runs, so any that stays shuts the face, and limits the growth by assumption. A lack of deposition by the precursor alone, or a window's upper end, is therefore no sign that it's stable. In the other limit, if its carbon can also become graphite with no barrier, which may be too easy, the precursor alone first goes on depositing at 325 °C in rev-vdW-DF2. Only bare C atoms and chains become graphite, so any other fragments can jam the face, and delay that by over 100 K.", "rev-vdW-DF2": 25.0, "r²SCAN+rVV10": 0.0, "optB88-vdW": 0.0, "RPBE": 0.0}, {"member": "Ru(C6H6)(chd)", "note": "With shared crowding, 0 K. The precursor's own deposition leaves 0 K of rev-vdW-DF2's window if its carbon can also become graphite with no barrier. At 400 °C rev-vdW-DF2 favours solid C after Ru(C6H6)(chd), by 0.55 eV an atom. The model keeps such atoms on top, for another dose to remove, so a real film may be less pure, or that solid. The precursor's carbon has no sink in the model's main runs, so any that stays shuts the face, and limits the growth by assumption. A lack of deposition by the precursor alone, or a window's upper end, is therefore no sign that it's stable. In the other limit, if its carbon can also become graphite with no barrier, which may be too easy, the precursor alone first goes on depositing at 325 °C in rev-vdW-DF2. Only bare C atoms and chains become graphite, so any other fragments can jam the face, and delay that by over 100 K. Growth counts as self-limited at 400 to 650 °C in r²SCAN+rVV10, though it's unlimited at a lower temperature. Only thresholds tell the two apart, so it may still rise in step with the dose. At 375 °C in r²SCAN+rVV10 the cycles don't settle, but swing, and their mean is given. Such swings need the model's uniform layer, and may not be real.", "rev-vdW-DF2": 25.0, "r²SCAN+rVV10": 0.0, "optB88-vdW": 25.0, "RPBE": 0.0}, {"member": "Ru(CH2CHCHCH2)(PhEt)", "note": "As the precursor lands, a ligand already lets go of much of its hold on the metal, so its binding includes that, and its first barriers aren't those of the whole molecule. Whether a search finds such a form is partly chance, and can make similar precursors' binding differ by over 2 eV. The precursor's carbon has no sink in the model's main runs, so any that stays shuts the face, and limits the growth by assumption. A lack of deposition by the precursor alone, or a window's upper end, is therefore no sign that it's stable. In the other limit, if its carbon can also become graphite with no barrier, which may be too easy, the precursor alone first goes on depositing at 400 °C in rev-vdW-DF2. Only bare C atoms and chains become graphite, so any other fragments can jam the face, and delay that by over 100 K. At 375 to 400 °C in rev-vdW-DF2; 400 °C in optB88-vdW the cycles don't settle, but swing, and their mean is given. Such swings need the model's uniform layer, and may not be real.", "rev-vdW-DF2": 0.0, "r²SCAN+rVV10": 0.0, "optB88-vdW": 0.0, "RPBE": 75.0}, {"member": "Ru(EtCp)(dmpd)", "note": "The precursor's own deposition leaves 0 K of rev-vdW-DF2's window if its carbon can also become graphite with no barrier. At 400 °C rev-vdW-DF2 favours solid C after Ru(EtCp)(dmpd), by 0.47 eV an atom. The model keeps such atoms on top, for another dose to remove, so a real film may be less pure, or that solid. The precursor's carbon has no sink in the model's main runs, so any that stays shuts the face, and limits the growth by assumption. A lack of deposition by the precursor alone, or a window's upper end, is therefore no sign that it's stable. In the other limit, if its carbon can also become graphite with no barrier, which may be too easy, the precursor alone first goes on depositing at 300 °C in rev-vdW-DF2. Only bare C atoms and chains become graphite, so any other fragments can jam the face, and delay that by over 100 K.", "rev-vdW-DF2": 25.0, "r²SCAN+rVV10": 0.0, "optB88-vdW": 0.0, "RPBE": 0.0}, {"member": "Ru(EtCp)2", "note": "The precursor's own deposition leaves 0 K of rev-vdW-DF2's window if its carbon can also become graphite with no barrier. At 400 °C rev-vdW-DF2 favours solid C after Ru(EtCp)2, by 0.47 eV an atom. The model keeps such atoms on top, for another dose to remove, so a real film may be less pure, or that solid. The precursor's carbon has no sink in the model's main runs, so any that stays shuts the face, and limits the growth by assumption. A lack of deposition by the precursor alone, or a window's upper end, is therefore no sign that it's stable. In the other limit, if its carbon can also become graphite with no barrier, which may be too easy, the precursor alone first goes on depositing at 325 °C in rev-vdW-DF2. Only bare C atoms and chains become graphite, so any other fragments can jam the face, and delay that by over 100 K.", "rev-vdW-DF2": 25.0, "r²SCAN+rVV10": 0.0, "optB88-vdW": 0.0, "RPBE": 0.0}, {"member": "Ru(Me-amd)2(CO)2", "note": "With shared crowding, 0 K. The precursor's own deposition leaves 0 K of rev-vdW-DF2's window if its carbon can also become graphite with no barrier. At 375 °C rev-vdW-DF2 favours solid C after Ru(Me-amd)2(CO)2, by 0.79 eV an atom. The model keeps such atoms on top, for another dose to remove, so a real film may be less pure, or that solid. As the precursor lands, a ligand already lets go of much of its hold on the metal, so its binding includes that, and its first barriers aren't those of the whole molecule. Whether a search finds such a form is partly chance, and can make similar precursors' binding differ by over 2 eV. The precursor's carbon has no sink in the model's main runs, so any that stays shuts the face, and limits the growth by assumption. A lack of deposition by the precursor alone, or a window's upper end, is therefore no sign that it's stable. In the other limit, if its carbon can also become graphite with no barrier, which may be too easy, the precursor alone first goes on depositing at 125 °C in rev-vdW-DF2. Only bare C atoms and chains become graphite, so any other fragments can jam the face, and delay that by over 100 K.", "rev-vdW-DF2": 75.0, "r²SCAN+rVV10": 50.0, "optB88-vdW": 50.0, "RPBE": 0.0}, {"member": "Ru(PhEt)(chd)", "note": "The precursor's carbon has no sink in the model's main runs, so any that stays shuts the face, and limits the growth by assumption. A lack of deposition by the precursor alone, or a window's upper end, is therefore no sign that it's stable. In the other limit, if its carbon can also become graphite with no barrier, which may be too easy, the precursor alone first goes on depositing at 350 °C in rev-vdW-DF2. Only bare C atoms and chains become graphite, so any other fragments can jam the face, and delay that by over 100 K.", "rev-vdW-DF2": 0.0, "r²SCAN+rVV10": 0.0, "optB88-vdW": 0.0, "RPBE": 0.0}, {"member": "Ru(acac)2(CO)2", "note": "With shared crowding, 0 K. The precursor's own deposition leaves 0 K of rev-vdW-DF2's window if its carbon can also become graphite with no barrier. At 375 °C rev-vdW-DF2 favours solid C after Ru(acac)2(CO)2, by 0.71 eV an atom. The model keeps such atoms on top, for another dose to remove, so a real film may be less pure, or that solid. As the precursor lands, a ligand already lets go of much of its hold on the metal, so its binding includes that, and its first barriers aren't those of the whole molecule. Whether a search finds such a form is partly chance, and can make similar precursors' binding differ by over 2 eV. The precursor's carbon has no sink in the model's main runs, so any that stays shuts the face, and limits the growth by assumption. A lack of deposition by the precursor alone, or a window's upper end, is therefore no sign that it's stable. In the other limit, if its carbon can also become graphite with no barrier, which may be too easy, the precursor alone first goes on depositing at 150 °C in rev-vdW-DF2. Only bare C atoms and chains become graphite, so any other fragments can jam the face, and delay that by over 100 K.", "rev-vdW-DF2": 75.0, "r²SCAN+rVV10": 25.0, "optB88-vdW": 25.0, "RPBE": 0.0}, {"member": "Ru(acac)3", "note": "With shared crowding, 0 K. The precursor's own deposition leaves 0 K of rev-vdW-DF2's window if its carbon can also become graphite with no barrier. At 375 °C rev-vdW-DF2 favours solid C after Ru(acac)3, by 0.62 eV an atom. The model keeps such atoms on top, for another dose to remove, so a real film may be less pure, or that solid. As the precursor lands, a ligand already lets go of much of its hold on the metal, so its binding includes that, and its first barriers aren't those of the whole molecule. Whether a search finds such a form is partly chance, and can make similar precursors' binding differ by over 2 eV. The precursor's carbon has no sink in the model's main runs, so any that stays shuts the face, and limits the growth by assumption. A lack of deposition by the precursor alone, or a window's upper end, is therefore no sign that it's stable. In the other limit, if its carbon can also become graphite with no barrier, which may be too easy, the precursor alone first goes on depositing at 175 °C in rev-vdW-DF2. Only bare C atoms and chains become graphite, so any other fragments can jam the face, and delay that by over 100 K.", "rev-vdW-DF2": 75.0, "r²SCAN+rVV10": 25.0, "optB88-vdW": 25.0, "RPBE": 0.0}, {"member": "Ru(chd)(CO)3", "note": "As the precursor lands, a ligand already lets go of much of its hold on the metal, so its binding includes that, and its first barriers aren't those of the whole molecule. Whether a search finds such a form is partly chance, and can make similar precursors' binding differ by over 2 eV. The precursor's carbon has no sink in the model's main runs, so any that stays shuts the face, and limits the growth by assumption. A lack of deposition by the precursor alone, or a window's upper end, is therefore no sign that it's stable. In the other limit, if its carbon can also become graphite with no barrier, which may be too easy, the precursor alone first goes on depositing at 75 °C in rev-vdW-DF2. Only bare C atoms and chains become graphite, so any other fragments can jam the face, and delay that by over 100 K.", "rev-vdW-DF2": 0.0, "r²SCAN+rVV10": 0.0, "optB88-vdW": 0.0, "RPBE": 0.0}, {"member": "Ru(cymene)(chd)", "note": "The precursor's own deposition leaves 0 K of rev-vdW-DF2's window if its carbon can also become graphite with no barrier. At 400 °C rev-vdW-DF2 favours solid C after Ru(cymene)(chd), by 0.48 eV an atom. The model keeps such atoms on top, for another dose to remove, so a real film may be less pure, or that solid. The precursor's carbon has no sink in the model's main runs, so any that stays shuts the face, and limits the growth by assumption. A lack of deposition by the precursor alone, or a window's upper end, is therefore no sign that it's stable. In the other limit, if its carbon can also become graphite with no barrier, which may be too easy, the precursor alone first goes on depositing at 300 °C in rev-vdW-DF2. Only bare C atoms and chains become graphite, so any other fragments can jam the face, and delay that by over 100 K.", "rev-vdW-DF2": 25.0, "r²SCAN+rVV10": 0.0, "optB88-vdW": 25.0, "RPBE": 0.0}, {"member": "Ru(dmbd)(CO)3", "note": "With shared crowding, 0 K. The precursor's own deposition leaves 0 K of rev-vdW-DF2's window if its carbon can also become graphite with no barrier. At 400 °C rev-vdW-DF2 favours solid C after Ru(dmbd)(CO)3, by 0.88 eV an atom. The model keeps such atoms on top, for another dose to remove, so a real film may be less pure, or that solid. As the precursor lands, a ligand already lets go of much of its hold on the metal, so its binding includes that, and its first barriers aren't those of the whole molecule. Whether a search finds such a form is partly chance, and can make similar precursors' binding differ by over 2 eV. The precursor's carbon has no sink in the model's main runs, so any that stays shuts the face, and limits the growth by assumption. A lack of deposition by the precursor alone, or a window's upper end, is therefore no sign that it's stable. In the other limit, if its carbon can also become graphite with no barrier, which may be too easy, the precursor alone first goes on depositing at 275 °C in rev-vdW-DF2. Only bare C atoms and chains become graphite, so any other fragments can jam the face, and delay that by over 100 K.", "rev-vdW-DF2": 50.0, "r²SCAN+rVV10": 25.0, "optB88-vdW": 25.0, "RPBE": 0.0}, {"member": "Ru(dmpd)2", "note": "With shared crowding, 0 K. The precursor's own deposition leaves 0 K of rev-vdW-DF2's window if its carbon can also become graphite with no barrier. At 375 °C rev-vdW-DF2 favours solid C after Ru(dmpd)2, by 0.70 eV an atom. The model keeps such atoms on top, for another dose to remove, so a real film may be less pure, or that solid. The precursor's carbon has no sink in the model's main runs, so any that stays shuts the face, and limits the growth by assumption. A lack of deposition by the precursor alone, or a window's upper end, is therefore no sign that it's stable. In the other limit, if its carbon can also become graphite with no barrier, which may be too easy, the precursor alone first goes on depositing at 125 °C in rev-vdW-DF2. Only bare C atoms and chains become graphite, so any other fragments can jam the face, and delay that by over 100 K.", "rev-vdW-DF2": 100.0, "r²SCAN+rVV10": 50.0, "optB88-vdW": 50.0, "RPBE": 0.0}, {"member": "Ru(tmm)(CO)3", "note": "With shared crowding, 0 K. The precursor's own deposition leaves 0 K of rev-vdW-DF2's window if its carbon can also become graphite with no barrier. At 400 °C rev-vdW-DF2 favours solid C after Ru(tmm)(CO)3, by 0.90 eV an atom. The model keeps such atoms on top, for another dose to remove, so a real film may be less pure, or that solid. The precursor's carbon has no sink in the model's main runs, so any that stays shuts the face, and limits the growth by assumption. A lack of deposition by the precursor alone, or a window's upper end, is therefore no sign that it's stable. In the other limit, if its carbon can also become graphite with no barrier, which may be too easy, the precursor alone first goes on depositing at 275 °C in rev-vdW-DF2. Only bare C atoms and chains become graphite, so any other fragments can jam the face, and delay that by over 100 K.", "rev-vdW-DF2": 50.0, "r²SCAN+rVV10": 25.0, "optB88-vdW": 25.0, "RPBE": 0.0}, {"member": "RuCp2", "note": "With shared crowding, 0 K. The precursor's own deposition leaves 0 K of rev-vdW-DF2's window if its carbon can also become graphite with no barrier. At 400 °C rev-vdW-DF2 favours solid C after RuCp2, by 0.86 eV an atom. The model keeps such atoms on top, for another dose to remove, so a real film may be less pure, or that solid. The precursor's carbon has no sink in the model's main runs, so any that stays shuts the face, and limits the growth by assumption. A lack of deposition by the precursor alone, or a window's upper end, is therefore no sign that it's stable. In the other limit, if its carbon can also become graphite with no barrier, which may be too easy, the precursor alone first goes on depositing at 325 °C in rev-vdW-DF2. Only bare C atoms and chains become graphite, so any other fragments can jam the face, and delay that by over 100 K.", "rev-vdW-DF2": 25.0, "r²SCAN+rVV10": 0.0, "optB88-vdW": 0.0, "RPBE": 0.0}, {"member": "RuO4", "note": "With shared crowding, 0 K. At 350 °C rev-vdW-DF2 favours solid RuO2 after RuO4, by 0.36 eV an atom. The model keeps such atoms on top, for another dose to remove, so a real film may be less pure, or that solid. RuO3 leaves as fast as its vapour pressure in the model allows at 425 to 650 °C in rev-vdW-DF2; 625 to 650 °C in r²SCAN+rVV10; 450 to 650 °C in optB88-vdW. That rate is an upper bound, and the pressure can be several powers of ten off, so any etching, onset or end of growth there is unsure. Up to 400 °C the film is etched as RuO3 in only some functionals (300 to 400 °C in RPBE), so that may be their error. At 300 °C that gas's vapour pressure is about 1e-9 Pa in rev-vdW-DF2, 1e-15 Pa in r²SCAN+rVV10, 1e-10 Pa in optB88-vdW and 1e3 Pa in RPBE. In rev-vdW-DF2 at 50 to 275 °C the cycles leave over 1.5 units of adsorbed oxide on each nm². It's crowded by its footprint, a rough rule on which the growth can depend strongly.", "rev-vdW-DF2": 100.0, "r²SCAN+rVV10": 25.0, "optB88-vdW": 150.0, "RPBE": 0.0}], "agreement": {"margin": 25.0, "all methods but RPBE": {"on_each_member's_sign": {"agree": 2, "disagree": 0, "too_close_to_tell": 14}, "on_each_pair's_order": {"agree": 14, "disagree": 0, "too_close_to_tell": 106}}, "all methods": {"on_each_member's_sign": {"agree": 0, "disagree": 0, "too_close_to_tell": 16}, "on_each_pair's_order": {"agree": 0, "disagree": 7, "too_close_to_tell": 113}}, "r²SCAN+rVV10 against rev-vdW-DF2": {"on_each_member's_sign": {"agree": 2, "disagree": 0, "too_close_to_tell": 14}, "on_each_pair's_order": {"agree": 18, "disagree": 0, "too_close_to_tell": 102}, "mean_difference": -28.1, "mean_absolute_difference_as_percent_of_the_mean_size": 66.7, "mean_absolute_difference_in_changes_between_members_as_percent_of_their_mean_size": 55.1}, "optB88-vdW against rev-vdW-DF2": {"on_each_member's_sign": {"agree": 3, "disagree": 0, "too_close_to_tell": 13}, "on_each_pair's_order": {"agree": 25, "disagree": 0, "too_close_to_tell": 95}, "mean_difference": -17.2, "mean_absolute_difference_as_percent_of_the_mean_size": 55.6, "mean_absolute_difference_in_changes_between_members_as_percent_of_their_mean_size": 69.7}, "RPBE against rev-vdW-DF2": {"on_each_member's_sign": {"agree": 0, "disagree": 0, "too_close_to_tell": 16}, "on_each_pair's_order": {"agree": 0, "disagree": 7, "too_close_to_tell": 113}, "mean_difference": -37.5, "mean_absolute_difference_as_percent_of_the_mean_size": 111.1, "mean_absolute_difference_in_changes_between_members_as_percent_of_their_mean_size": 124.3}}}]}